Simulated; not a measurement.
{"material": "amorphous Sb₂₃Ge₁₀Si₁₀Te₅₇", "family": "chalcogenide glasses", "design": {"Ge": 10, "As": 0, "Sb": 23, "Si": 10, "Ga": 0, "chalcogens": {"Te": 100}}, "nominal_atomic_percent": {"Sb": 23, "Ge": 10, "Si": 10, "Te": 57.0}, "method": "One small cell of this glass, which a learned potential quenched from the melt. r²SCAN-D3 in the DFT code relaxed the atoms without spin, in a cell whose volume the potential had set, and HSE06 was run on the result. A gap lies between a cell's highest filled and lowest empty levels at Γ. The gap without tail states leaves about four orbitals per hundred atoms out of each band. The formation energy is from the elements' crystals, with no correction. The quench is many orders of magnitude faster than any real melt's, and the glass has no hydrogen or pores, so a deposited film may be denser or lighter. This composition may crystallise or unmix when it is really melted. In tests r²SCAN-D3 lowered the potential's resting cells by 20 to 75 meV/atom, so the potential's structures are approximate.", "check_against_measurements": "None of these values has been checked against measurements.", "atoms_in_the_cell": {"Ge": 8, "Sb": 18, "Si": 8, "Te": 45}, "shows_crystalline_order": false, "formation_energy_ev_per_atom": 0.014, "r2scan_gap_ev": 0.608, "r2scan_gap_without_tail_states_ev": 1.121, "hse06_gap_ev": 0.881, "hse06_gap_without_tail_states_ev": 1.44, "relaxation": {"converged": true, "steps": 42, "energy_change_ev": -3.323, "largest_force_left_ev_per_angstrom": 0.035}, "structure_from_the_learned_potential": {"cubic_cell_side_angstrom": 13.961, "positions_angstrom": {"Ge": [[7.712, 0.943, 1.26], [8.311, 8.82, 2.183], [7.476, 5.306, 0.451], [3.072, 13.266, 8.744], [4.344, 2.956, 8.585], [5.895, 11.355, 0.885], [2.205, 12.057, 1.657], [0.818, 2.221, 8.364]], "Sb": [[3.225, 9.502, 11.838], [7.489, 2.843, 3.193], [6.871, 10.237, 8.625], [1.21, 5.759, 2.936], [1.159, 10.613, 5.862], [1.587, 0.854, 4.418], [0.287, 7.865, 1.116], [11.494, 7.088, 1.644], [5.638, 8.678, 5.113], [9.139, 1.492, 12.987], [9.943, 12.254, 10.644], [13.949, 13.566, 11.692], [12.658, 3.497, 9.491], [10.642, 2.081, 5.402], [3.112, 6.655, 12.665], [0.717, 13.776, 7.014], [9.866, 4.192, 13.673], [13.255, 9.813, 9.471]], "Si": [[4.056, 4.006, 1.867], [10.818, 0.09, 0.471], [6.469, 0.08, 8.972], [8.379, 8.774, 13.724], [13.416, 13.617, 3.425], [13.363, 7.473, 6.557], [8.387, 3.55, 8.727], [7.301, 6.58, 8.027]], "Te": [[5.233, 7.602, 9.063], [7.946, 0.955, 5.207], [7.559, 6.428, 2.905], [5.555, 3.532, 13.858], [13.821, 11.259, 2.56], [4.862, 0.636, 7.044], [2.024, 10.18, 8.579], [0.314, 6.357, 12.718], [11.799, 12.1, 13.166], [11.723, 13.408, 5.302], [2.183, 13.889, 13.781], [6.83, 10.682, 3.354], [7.564, 10.974, 12.831], [3.339, 5.62, 10.079], [8.448, 12.791, 7.972], [1.722, 7.709, 5.563], [3.618, 9.943, 0.769], [13.457, 6.877, 8.993], [8.179, 8.449, 6.508], [10.704, 9.383, 2.993], [11.819, 5.979, 5.196], [3.415, 12.738, 3.912], [9.1, 5.795, 9.649], [10.328, 3.467, 2.381], [10.712, 8.086, 13.018], [12.416, 12.867, 9.195], [5.177, 12.439, 10.439], [12.4, 9.852, 6.409], [12.786, 2.243, 12.004], [4.639, 2.746, 3.942], [13.304, 3.635, 5.36], [6.703, 7.169, 12.759], [4.943, 10.925, 6.664], [9.303, 13.01, 2.187], [10.035, 9.536, 10.073], [6.905, 2.211, 10.36], [12.832, 1.234, 1.506], [6.924, 4.382, 6.793], [2.303, 3.866, 7.004], [5.396, 13.904, 0.683], [3.898, 6.461, 2.446], [0.534, 10.182, 12.189], [1.675, 3.466, 1.238], [10.417, 1.964, 8.384], [2.533, 1.548, 10.298]]}}, "structure_relaxed_by_dft": {"cubic_cell_side_angstrom": 13.961, "positions_angstrom": {"Ge": [[7.721, 1.313, 1.066], [8.175, 9.139, 2.405], [7.746, 5.603, 0.411], [3.089, 13.282, 8.512], [4.096, 2.979, 8.229], [5.984, 11.759, 0.851], [2.264, 11.914, 1.635], [0.66, 1.962, 8.073]], "Sb": [[3.05, 9.652, 11.926], [7.449, 2.998, 3.187], [7.015, 10.324, 8.92], [1.235, 5.472, 2.998], [1.491, 10.247, 6.103], [1.667, 0.791, 4.241], [0.203, 7.742, 1.577], [11.326, 7.393, 2.331], [5.296, 7.785, 6.382], [9.368, 1.845, 12.949], [9.992, 12.681, 10.437], [0.061, 13.202, 11.861], [12.477, 3.119, 9.325], [10.53, 1.565, 3.873], [2.684, 6.754, 12.416], [0.971, 13.557, 6.727], [10.195, 4.617, 13.424], [12.991, 9.823, 9.535]], "Si": [[4.131, 4.241, 1.72], [10.829, 0.298, 0.443], [6.457, 0.006, 8.723], [8.398, 9.054, 0.015], [13.54, 13.424, 3.323], [13.514, 7.088, 6.835], [8.609, 3.306, 8.744], [7.756, 6.346, 8.179]], "Te": [[5.514, 7.064, 9.17], [7.995, 1.148, 5.222], [7.77, 6.552, 2.925], [5.758, 3.929, 13.781], [13.904, 11.039, 2.478], [4.826, 0.648, 6.842], [1.771, 10.205, 8.927], [13.919, 6.58, 12.98], [11.555, 12.232, 13.059], [11.831, 13.402, 5.2], [2.06, 13.803, 13.848], [6.436, 10.888, 3.296], [7.759, 11.24, 12.965], [2.25, 6.049, 9.683], [8.343, 12.581, 7.697], [1.896, 7.3, 5.895], [3.898, 9.99, 0.73], [13.467, 6.509, 9.355], [8.256, 8.324, 6.66], [10.305, 10.04, 3.509], [11.798, 5.802, 5.515], [3.525, 12.694, 3.773], [9.447, 5.478, 9.852], [11.399, 4.415, 1.909], [10.738, 8.207, 13.548], [12.445, 12.64, 9.048], [5.529, 12.398, 10.426], [12.487, 9.397, 6.551], [13.009, 2.315, 11.911], [4.736, 2.767, 3.657], [12.494, 3.088, 5.512], [6.705, 7.536, 12.951], [4.594, 10.448, 6.614], [9.189, 13.284, 2.097], [9.595, 9.843, 10.351], [6.851, 2.064, 10.149], [12.869, 1.238, 1.625], [7.553, 4.329, 6.671], [1.936, 3.715, 6.612], [5.399, 0.282, 0.382], [3.855, 6.602, 2.552], [0.364, 10.248, 12.413], [1.853, 3.657, 0.87], [10.337, 1.487, 8.427], [2.447, 1.63, 10.045]]}}, "run_times": ["a learned potential's quench at 0.5 K/ps in LAMMPS, 4 melts to a run, 4 runs (400 atoms): 5,565 to 5,622 s each on 4 vCPUs (AMD EPYC).", "a learned potential's quench of 6 small cells in LAMMPS (79 atoms): 208 s on 4 vCPUs (AMD EPYC).", "r²SCAN-D3 relaxation, 6 runs (79 atoms): 195 to 694 s each on 16 vCPUs (Intel Xeon).", "r²SCAN-D3 single point, 6 runs (79 atoms): 11 to 30 s each on 16 vCPUs (Intel Xeon).", "HSE06 single point, 6 runs (79 atoms): 41 to 89 s each on 16 vCPUs (Intel Xeon)."]}